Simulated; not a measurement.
{"material": "Im-3m W(110) on P-4m2 AlInAs₂(001) [zincblende (100)]", "family": "metals on semiconductors and insulators", "design": {"substrate": "AlInAs2", "film": "W", "fit": 1}, "method": "One abrupt interface between two stoichiometric slabs in vacuum, at 0 K, with the film strained to the substrate. Indices are on the axes of each space group's standard setting. Each crystal was relaxed beforehand in r²SCAN+rVV10 in VASP. The learned potential PET-MAD ranked its faces and endings, and with D3 chose the arrangement, and but for magnetic metals and some other magnets set the film's thinning and inner displacements and each slab's far face, which DFT holds as they are. r²SCAN+rVV10 in our DFT code (PAW, 480 eV, dipole correction) relaxed up to 6 Å on each side of the interface, and the same atoms of each slab alone, for up to three pairs of endings. The values are those of the pair with the highest work of separation less the cost of its two cuts, which is the potential's less what the bare slabs gain in DFT. Band edges are those of the unstrained bulk crystals in HSE06, plus any spin–orbit shift from r²SCAN in VASP, lined up by the atoms' potentials in each slab's middle, and followed to the interface along any field there.", "check_against_measurements": {"summary": "The barriers were compared with published measurements on 249 pairs, whatever face was measured and with a pair's two barriers related by its measured gap, and were 0.45 eV off for electrons and 0.53 for holes (root mean square), with the largest misses on wide gaps. Their differences between two substrates under one metal beat predicting none, though for electrons only narrowly without the gaps of over 5 eV, but those between two metals on one substrate didn't: they were 0.44 eV off against 0.38, though 70% of those measured at 0.2 eV or more had the right sign. The works were compared with those of 62 pairs, mostly from liquid drops on ceramics or glass and then raised by 28% (the median by which the solid metals' calculated surface energies exceed their liquids' measured surface tensions), and were 0.76 J/m² too high on average, most of all on nitrides, SiC and diamond, and their differences were worse than predicting none (1.04 against 0.54 J/m²). The dipole is unchecked. Where two metals' barriers were calculated to differ by 0.65 eV or more, the measured difference was typically a third of that, so a ranking of metals is the calculation's, and may not hold in real contacts. The 25 electron barriers that were calculated at 0.6 eV or less, with 1.5 eV or more for holes, were 0.5 eV too low on average. About a fifth of the library was added after this comparison: most of its magnets, ordered alloys and semimetals, every crystal of over 24 atoms, and those with Pr, Nd or a noble gas. Eleven electron barriers with those metals, seven of them Cr's, were then 0.77 eV off, or 0.43 without Cr on BN, which was 2.2 eV too low. Three more were stopped unfinished.", "properties": {"electron barrier": {"bar": "missed, with an error in a change of substrate of 0.63 eV, against a bar of 0.40 and 1.31 for predicting no change", "least_change_taken_as_resolved": "0.65 eV"}, "hole barrier": {"bar": "missed, with an error in a change of substrate of 0.80 eV, against a bar of 0.40 and 1.71 for predicting no change", "least_change_taken_as_resolved": "0.8 eV"}}, "failed": {"a barrier's change between two metals on one substrate": "an error of 0.44 eV, against a bar of 0.40 and 0.38 for predicting no change", "work of separation": "an error in a change of 1.04 J/m², against a bar of 0.45 and 0.54 for predicting no change"}}, "warnings": ["Under this face, AlInAs₂'s ordered cell has planes with unlike shares of In and Al, where a random alloy's are alike. So its bare levels and the values belong to this ordering and ending, and needn't be the alloy's.", "AlInAs₂ is a small ordered cell, which stands for a crystal whose mixed atoms are usually disordered. Its gap and band edges may differ from a random one's by a few tenths of an eV.", "Nothing tests how far the two crystals would react in time, or whether this interface could be grown. Other faces, endings or oxygen contents can give very different values."], "caution": "Some of these results are doubtful; see the notes after them.", "substrate": {"formula": "AlInAs2", "space_group": "P-4m2", "lattice_lengths_A": [4.14, 4.14, 5.898], "face": "(001)", "cells_in_the_ending": 2, "outer_planes_before_relaxing": "In, As₂ at 1.6 Å, Al₂ at 2.9 Å", "on_the_relaxed_bare_face": "each element's outermost atom lies at a depth of 0.0 Å for In, 0.3 Å for As and 1.7 Å for Al", "hse06_gap_eV": 1.4, "r2scan_rvv10_gap_without_spin_orbit_coupling_eV": 1.22, "spin_orbit_coupling_included": true, "bare_ionisation_energy_eV": 4.9, "bare_electron_affinity_eV": 3.5}, "film": {"formula": "W", "space_group": "Im-3m", "lattice_lengths_A": [3.159, 3.159, 3.159], "face": "(110)", "cells_in_the_ending": 1, "outer_planes_before_relaxing": "W, W at 2.2 Å", "note": "The lattice lengths are the unstrained crystal's, and the bare levels the strained film's.", "bare_work_function_eV": 5.06}, "fit": "15 cells of W(110) on 6 of AlInAs₂(001), with [1-1-5] along [010], in 102.8 Å² and 186 atoms; the film is strained by +1.5% and −4.3% in the plane and +1.1% along its normal", "values": {"electron_barrier_eV": 0.65, "hole_barrier_eV": 0.74, "work_of_separation_J_per_m2": 2.34, "shortest_distance_across_A": 2.51, "interface_dipole_eV": 0.9}, "standard_errors": {}, "definitions": {"electron_barrier_eV": "The substrate's conduction edge less the Fermi level.", "hole_barrier_eV": "The Fermi level less the substrate's valence edge.", "work_of_separation_J_per_m2": "The energy to part the interface into two relaxed slabs, with the film still strained.", "shortest_distance_across_A": "The shortest distance between an atom of the substrate and one of the film.", "interface_dipole_eV": "How far joining raises the film's levels against the substrate's, from where a common vacuum level puts them."}, "search": ["the learned potential PET-MAD, with D3's dispersion, relaxed 32 placings, and has a work of separation of 2.32 J/m² for this one", "AlInAs₂(001) is made neutral by a partly filled outer plane, and ends, before relaxing and in 2 cells of its face, in In, As₂ at 1.6 Å, Al₂ at 2.9 Å", "AlInAs₂'s indices are on its ordered cell's axes, and its (001) is the (100) face of its parent zincblende"], "other_endings": [], "bonding": "shortest distance across 2.51 Å (W–As, the film's atom first); contacts within 1.17 times their covalent radii and 0.7 Å of both atoms' shortest: W–As 15.6 per nm² at 2.51–3.00 Å, W–In 8.8 per nm² at 2.83–3.05 Å", "structure": {"cell_A": [[0.0, 8.28, 0.0], [-12.419, -4.14, 0.0], [0.0, 0.0, 48.0]], "symbols": "In As As Al Al As As In In As As Al Al As As In In As As Al Al As As In In As As Al Al As As In In As As Al Al As As In In As As Al Al As As In In As As Al Al As As In In As As Al Al As As In In As As Al Al As As In In As As Al Al As As In In As As Al Al As As In In As As Al Al As As In W W W W W W W W W W W W W W W W W W W W W W W W W W W W W W W W W W W W W W W W W W W W W W W W W W W W W W W W W W W W W W W W W W W W W W W W W W W W W W W W W W W W W W W W W W", "substrate_atoms": 96, "positions_from_the_learned_potential_A": [[-8.28, 0.01, 6.77], [-8.28, -2.46, 6.97], [-8.28, 2.47, 6.96], [-6.21, 2.07, 8.39], [-6.21, 6.21, 8.39], [-6.19, 4.14, 9.77], [-10.37, 4.14, 9.77], [-8.28, -0.0, 11.36], [-8.28, 4.14, 11.36], [-8.28, -2.07, 12.96], [-8.28, 2.07, 12.96], [-6.21, 2.07, 14.31], [-6.21, -2.07, 14.31], [-6.21, 4.14, 15.66], [-10.35, 4.14, 15.66], [-8.28, -0.0, 17.26], [-8.28, 4.14, 17.26], [-8.28, -2.07, 18.86], [-8.28, 2.07, 18.86], [-6.21, 2.07, 20.21], [-6.21, -2.07, 20.21], [-6.21, 4.14, 21.56], [-10.35, 4.14, 21.56], [-8.28, -0.0, 23.16], [-8.28, 4.14, 23.16], [-8.13, -2.0, 24.87], [-8.33, 2.02, 24.7], [-6.2, 1.91, 25.96], [-5.98, -1.86, 26.29], [-5.28, 4.77, 28.12], [-9.98, 4.33, 27.38], [-7.55, 3.43, 27.64], [-0.0, 0.01, 6.77], [-12.42, 1.68, 6.97], [-0.0, 2.47, 6.96], [-10.35, -2.07, 8.39], [-10.35, 2.07, 8.39], [-10.33, -0.0, 9.77], [-2.09, 4.14, 9.77], [0.0, 0.0, 11.36], [0.0, 4.14, 11.36], [-12.42, 2.07, 12.96], [0.0, 2.07, 12.96], [-10.35, -2.07, 14.31], [-10.35, 2.07, 14.31], [-10.35, 0.0, 15.66], [-2.07, 4.14, 15.66], [0.0, 0.0, 17.26], [0.0, 4.14, 17.26], [-12.42, 2.07, 18.86], [0.0, 2.07, 18.86], [-10.35, -2.07, 20.21], [-10.35, 2.07, 20.21], [-10.35, 0.0, 21.56], [-2.07, 4.14, 21.56], [0.0, 0.0, 23.16], [0.0, 4.14, 23.16], [-12.42, 2.08, 24.85], [-0.01, 2.06, 24.71], [-10.33, -1.94, 26.01], [-10.32, 2.14, 26.23], [-8.97, 0.8, 28.18], [-2.15, 4.18, 27.66], [-11.62, -0.12, 27.66], [-4.14, 4.15, 6.77], [-4.14, 1.68, 6.97], [-4.14, 6.61, 6.96], [-2.07, 6.21, 8.39], [-2.07, 2.07, 8.39], [-2.05, -0.0, 9.77], [-6.23, -0.0, 9.77], [-4.14, 4.14, 11.36], [-4.14, 0.0, 11.36], [-4.14, 2.07, 12.96], [-4.14, 6.21, 12.96], [-2.07, 6.21, 14.31], [-2.07, 2.07, 14.31], [-2.07, -0.0, 15.66], [-6.21, 0.0, 15.66], [-4.14, 4.14, 17.26], [-4.14, 0.0, 17.26], [-4.14, 2.07, 18.86], [-4.14, 6.21, 18.86], [-2.07, 6.21, 20.21], [-2.07, 2.07, 20.21], [-2.07, -0.0, 21.56], [-6.21, 0.0, 21.56], [-4.14, 4.14, 23.16], [-4.14, 0.0, 23.16], [-4.07, 2.11, 24.78], [-4.09, 6.21, 24.75], [-2.11, 6.17, 26.18], [-2.0, 2.15, 26.22], [-0.02, 1.01, 28.2], [-5.73, 0.19, 27.69], [-2.76, 0.02, 27.68], [-0.66, 6.28, 41.23], [-1.08, 4.76, 39.06], [-0.66, 6.28, 36.81], [-1.08, 4.75, 34.55], [-0.66, 6.24, 32.34], [-1.03, 4.72, 29.99], [-10.6, 2.96, 41.23], [-11.01, 1.45, 39.06], [-10.6, 2.96, 36.81], [-11.01, 1.44, 34.56], [-10.59, 2.96, 32.31], [-10.99, 1.44, 30.07], [-8.11, 3.79, 41.23], [-8.53, 2.27, 39.06], [-8.11, 3.79, 36.81], [-8.52, 2.27, 34.56], [-8.12, 3.83, 32.31], [-8.52, 2.31, 30.15], [-5.63, 4.62, 41.23], [-6.04, 3.1, 39.06], [-5.63, 4.62, 36.81], [-6.04, 3.1, 34.55], [-5.61, 4.62, 32.27], [-6.03, 3.12, 30.08], [-3.15, 5.45, 41.23], [-3.56, 3.93, 39.06], [-3.14, 5.45, 36.81], [-3.56, 3.92, 34.54], [-3.13, 5.42, 32.29], [-3.54, 3.93, 29.93], [-2.32, 0.2, 41.23], [-2.73, 6.97, 39.06], [-2.32, 0.2, 36.81], [-2.74, 6.96, 34.55], [-2.33, 0.21, 32.27], [-2.72, 6.89, 30.14], [-12.25, -3.11, 41.23], [-0.25, 7.79, 39.06], [-12.25, -3.11, 36.81], [-0.25, 7.79, 34.56], [-12.25, -3.13, 32.31], [-0.27, 7.69, 30.12], [-9.77, -2.28, 41.23], [-10.18, 4.48, 39.06], [-9.77, -2.28, 36.81], [-10.18, 4.48, 34.56], [-9.78, -2.3, 32.33], [-10.2, 4.47, 29.96], [-7.29, -1.45, 41.23], [-7.7, 5.31, 39.06], [-7.28, -1.45, 36.81], [-7.69, 5.31, 34.55], [-7.29, -1.45, 32.3], [-7.7, 5.34, 30.08], [-4.8, -0.62, 41.23], [-5.22, 6.14, 39.06], [-4.8, -0.62, 36.81], [-5.21, 6.14, 34.55], [-4.81, -0.59, 32.31], [-5.22, 6.22, 30.14], [-1.49, 3.24, 41.23], [-1.9, 1.72, 39.06], [-1.49, 3.24, 36.81], [-1.91, 1.72, 34.54], [-1.5, 3.24, 32.27], [-1.93, 1.7, 30.05], [-11.43, -0.07, 41.23], [-11.84, -1.59, 39.06], [-11.42, -0.07, 36.81], [-11.85, -1.59, 34.56], [-11.43, -0.06, 32.32], [-11.83, -1.63, 30.15], [-8.94, 0.76, 41.23], [-9.35, -0.76, 39.06], [-8.94, 0.76, 36.81], [-9.35, -0.77, 34.56], [-8.93, 0.75, 32.31], [-9.37, -0.82, 30.1], [-6.46, 1.58, 41.23], [-6.87, 0.07, 39.06], [-6.46, 1.58, 36.81], [-6.87, 0.07, 34.55], [-6.45, 1.58, 32.3], [-6.9, 0.09, 29.99], [-3.97, 2.41, 41.23], [-4.39, 0.89, 39.06], [-3.97, 2.41, 36.81], [-4.39, 0.89, 34.54], [-3.97, 2.42, 32.27], [-4.41, 0.89, 29.98]], "relaxed_positions_A": [[-8.28, 0.01, 6.77], [-8.28, -2.46, 6.97], [-8.28, 2.47, 6.96], [-6.21, 2.07, 8.39], [-6.21, 6.21, 8.39], [-6.19, 4.14, 9.77], [-10.37, 4.14, 9.77], [-8.28, 0.0, 11.36], [-8.28, 4.14, 11.36], [-8.28, -2.07, 12.96], [-8.28, 2.07, 12.96], [-6.21, 2.07, 14.31], [-6.21, -2.07, 14.31], [-6.21, 4.14, 15.66], [-10.35, 4.14, 15.66], [-8.28, 0.0, 17.26], [-8.28, 4.14, 17.26], [-8.28, -2.07, 18.86], [-8.28, 2.07, 18.86], [-6.21, 2.07, 20.21], [-6.21, -2.07, 20.21], [-6.21, 4.14, 21.56], [-10.35, 4.14, 21.56], [-8.28, 0.0, 23.16], [-8.28, 4.14, 23.16], [-8.14, -2.01, 24.86], [-8.35, 2.03, 24.72], [-6.23, 1.94, 25.99], [-6.01, -1.88, 26.28], [-5.15, 4.69, 28.05], [-10.02, 4.27, 27.33], [-7.59, 3.54, 27.72], [-0.0, 0.01, 6.77], [-12.42, 1.68, 6.97], [-0.0, 2.47, 6.96], [-10.35, -2.07, 8.39], [-10.35, 2.07, 8.39], [-10.33, -0.0, 9.77], [-2.09, 4.14, 9.77], [0.0, 0.0, 11.36], [0.0, 4.14, 11.36], [-12.42, 2.07, 12.96], [0.0, 2.07, 12.96], [-10.35, -2.07, 14.31], [-10.35, 2.07, 14.31], [-10.35, 0.0, 15.66], [-2.07, 4.14, 15.66], [0.0, 0.0, 17.26], [0.0, 4.14, 17.26], [-12.42, 2.07, 18.86], [0.0, 2.07, 18.86], [-10.35, -2.07, 20.21], [-10.35, 2.07, 20.21], [-10.35, 0.0, 21.56], [-2.07, 4.14, 21.56], [0.0, 0.0, 23.16], [0.0, 4.14, 23.16], [-12.46, 2.09, 24.82], [-0.01, 2.06, 24.71], [-10.34, -1.93, 26.03], [-10.38, 2.07, 26.21], [-8.9, 0.77, 28.19], [-2.09, 4.2, 27.63], [-11.58, -0.11, 27.67], [-4.14, 4.15, 6.77], [-4.14, 1.68, 6.97], [-4.14, 6.61, 6.96], [-2.07, 6.21, 8.39], [-2.07, 2.07, 8.39], [-2.05, -0.0, 9.77], [-6.23, -0.0, 9.77], [-4.14, 4.14, 11.36], [-4.14, 0.0, 11.36], [-4.14, 2.07, 12.96], [-4.14, 6.21, 12.96], [-2.07, 6.21, 14.31], [-2.07, 2.07, 14.31], [-2.07, 0.0, 15.66], [-6.21, 0.0, 15.66], [-4.14, 4.14, 17.26], [-4.14, 0.0, 17.26], [-4.14, 2.07, 18.86], [-4.14, 6.21, 18.86], [-2.07, 6.21, 20.21], [-2.07, 2.07, 20.21], [-2.07, 0.0, 21.56], [-6.21, 0.0, 21.56], [-4.14, 4.14, 23.16], [-4.14, 0.0, 23.16], [-4.09, 2.11, 24.79], [-4.12, 6.21, 24.73], [-2.13, 6.22, 26.19], [-1.99, 2.14, 26.23], [-0.09, 0.97, 28.18], [-5.74, 0.18, 27.69], [-2.86, 0.03, 27.7], [-0.65, 6.25, 41.26], [-1.06, 4.74, 39.08], [-0.64, 6.25, 36.83], [-1.06, 4.74, 34.58], [-0.64, 6.23, 32.34], [-1.02, 4.71, 29.99], [-10.58, 2.94, 41.26], [-11.0, 1.42, 39.08], [-10.58, 2.94, 36.83], [-10.99, 1.42, 34.57], [-10.58, 2.94, 32.32], [-10.98, 1.42, 30.08], [-8.1, 3.77, 41.26], [-8.51, 2.25, 39.08], [-8.1, 3.77, 36.83], [-8.51, 2.25, 34.58], [-8.11, 3.8, 32.32], [-8.49, 2.29, 30.16], [-5.61, 4.6, 41.26], [-6.03, 3.08, 39.08], [-5.61, 4.6, 36.83], [-6.03, 3.08, 34.57], [-5.59, 4.59, 32.29], [-6.0, 3.1, 30.1], [-3.13, 5.43, 41.26], [-3.54, 3.91, 39.08], [-3.13, 5.43, 36.83], [-3.54, 3.9, 34.56], [-3.12, 5.41, 32.3], [-3.5, 3.9, 29.97], [-2.3, 0.18, 41.26], [-2.72, 6.94, 39.08], [-2.3, 0.18, 36.83], [-2.72, 6.94, 34.57], [-2.31, 0.18, 32.29], [-2.71, 6.89, 30.14], [-12.24, -3.13, 41.26], [-0.23, 7.77, 39.08], [-12.24, -3.13, 36.83], [-0.24, 7.77, 34.57], [-12.23, -3.15, 32.31], [-0.23, 7.65, 30.12], [-9.75, -2.3, 41.26], [-10.17, 4.46, 39.08], [-9.75, -2.3, 36.83], [-10.17, 4.46, 34.58], [-9.76, -2.31, 32.33], [-10.17, 4.44, 29.93], [-7.27, -1.47, 41.26], [-7.68, 5.29, 39.08], [-7.27, -1.47, 36.83], [-7.68, 5.28, 34.57], [-7.28, -1.47, 32.31], [-7.68, 5.34, 30.11], [-4.79, -0.65, 41.26], [-5.2, 6.12, 39.08], [-4.78, -0.65, 36.83], [-5.2, 6.12, 34.57], [-4.8, -0.63, 32.31], [-5.2, 6.19, 30.1], [-1.47, 3.22, 41.26], [-1.89, 1.7, 39.08], [-1.47, 3.22, 36.83], [-1.89, 1.7, 34.56], [-1.47, 3.22, 32.28], [-1.93, 1.67, 30.07], [-11.41, -0.09, 41.26], [-11.82, -1.61, 39.08], [-11.41, -0.09, 36.83], [-11.83, -1.61, 34.58], [-11.41, -0.09, 32.31], [-11.82, -1.66, 30.12], [-8.93, 0.73, 41.26], [-9.34, -0.78, 39.08], [-8.92, 0.73, 36.83], [-9.34, -0.79, 34.58], [-8.92, 0.73, 32.32], [-9.35, -0.85, 30.1], [-6.44, 1.56, 41.26], [-6.86, 0.04, 39.08], [-6.44, 1.56, 36.83], [-6.86, 0.04, 34.58], [-6.44, 1.56, 32.31], [-6.88, 0.06, 30.02], [-3.96, 2.39, 41.26], [-4.37, 0.87, 39.08], [-3.96, 2.39, 36.83], [-4.37, 0.87, 34.57], [-3.96, 2.4, 32.29], [-4.4, 0.87, 30.03]], "largest_force_eV_per_A": 0.039}, "notes_on_the_results": {"known_limit": "Against measurements of liquid metals on crystals with a gap, this method's works of separation did worse than predicting no change. They are those of ideal, clean faces, and can be many times the measured ones, above all on diamond, SiC and nitrides. ", "warnings": ["AlInAs₂'s bare levels, and so the dipole, are those of its partly filled plane, and may be far from a real surface's. So may the line-up, where the crystals hardly bond.", "The joined cell has rearranged, moving an atom of As in AlInAs₂ by 2.3 Å, and another search could end elsewhere.", "Alone, the slab of AlInAs₂ has rearranged, moving an atom of In by 1.2 Å. Its bare levels are that slab's, and the work is measured against it."]}, "run_times": ["structure search with the learned potential PET-MAD and D3 (186 atoms): 430 s on 16 vCPUs (AMD EPYC).", "r²SCAN+rVV10 potentials and edges of a bulk crystal in our DFT code (4 atoms): 4 s on 16 vCPUs (AMD EPYC).", "HSE06 band edges of a bulk crystal in our DFT code (4 atoms): 7 s on 16 vCPUs (AMD EPYC).", "r²SCAN+rVV10 relaxation of a slab in our DFT code, 3 runs (90 to 186 atoms): 99 to 659 s each on 16 vCPUs (AMD EPYC, Intel Xeon).", "r²SCAN+rVV10 single point of a slab in our DFT code (186 atoms): 654 s on 60 vCPUs (Intel Xeon).", "r²SCAN+rVV10 single point of a slab in our DFT code, 2 runs (90 to 96 atoms): 177 to 195 s each on 16 vCPUs (AMD EPYC, Intel Xeon)."]}